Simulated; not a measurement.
{"material": "Fm-3m Au(111) on P6₃/mmc InGaO₃(0001)", "family": "metals on semiconductors and insulators", "design": {"substrate": "InGaO3", "film": "Au", "fit": 1}, "method": "One abrupt interface between two stoichiometric slabs in vacuum, at 0 K, with the film strained to the substrate. Each crystal was relaxed beforehand in r²SCAN+rVV10 in VASP. The learned potential PET-MAD ranked its faces and endings, and with D3 chose the arrangement, and but for a ferromagnet set the film's thinning and inner displacements and each slab's far face, which DFT holds as they are. r²SCAN+rVV10 in our DFT code (PAW, 480 eV, dipole correction) relaxed up to 6 Å on each side of the interface, and the same atoms of each slab alone, for up to three pairs of endings. The values are those of the pair with the highest work of separation less what its two cuts cost in the potential. Band edges are those of the unstrained bulk crystals in HSE06, plus any spin–orbit shift from r²SCAN in VASP, lined up by the atoms' potentials in each slab's middle, and followed to the interface along any field there.", "check_against_measurements": {"summary": "The barriers were compared with published measurements on 249 pairs, whatever face was measured and with a pair's two barriers related by its measured gap, and were 0.45 eV off for electrons and 0.53 for holes (root mean square), with the largest misses on wide gaps. Their differences between two substrates under one metal beat predicting none, though for electrons only narrowly without the gaps of over 5 eV, but those between two metals on one substrate didn't: they were 0.44 eV off against 0.38, though 70% of those measured at 0.2 eV or more had the right sign. The works were compared with those of 62 pairs, mostly from liquid drops on ceramics or glass and then raised by 28% (the median by which the solid metals' calculated surface energies exceed their liquids' measured surface tensions), and were 0.76 J/m² too high on average, most of all on nitrides, SiC and diamond, and their differences were worse than predicting none (1.04 against 0.54 J/m²). The dipole is unchecked. Where two metals' barriers were calculated to differ by 0.65 eV or more, the measured difference was typically a third of that, so a ranking of metals is the calculation's, and may not hold in real contacts. The 25 electron barriers that were calculated at 0.6 eV or less, with 1.5 eV or more for holes, were 0.5 eV too low on average. About a fifth of the library was added after this comparison: most of its magnets, ordered alloys and semimetals, every crystal of over 24 atoms, and those with Pr, Nd or a noble gas. Eleven electron barriers with those metals, seven of them Cr's, were then 0.77 eV off, or 0.43 without Cr on BN, which was 2.2 eV too low. Three more were stopped unfinished.", "properties": {"electron barrier": {"bar": "missed, with an error in a change of substrate of 0.63 eV, against a bar of 0.40 and 1.31 for predicting no change", "least_change_taken_as_resolved": "0.65 eV"}, "hole barrier": {"bar": "missed, with an error in a change of substrate of 0.80 eV, against a bar of 0.40 and 1.71 for predicting no change", "least_change_taken_as_resolved": "0.8 eV"}}, "failed": {"a barrier's change between two metals on one substrate": "an error of 0.44 eV, against a bar of 0.40 and 0.38 for predicting no change", "work of separation": "an error in a change of 1.04 J/m², against a bar of 0.45 and 0.54 for predicting no change"}}, "warnings": ["InGaO₃'s bare levels, and so the dipole, are those of its partly filled plane, and may be far from a real surface's.", "Nothing tests whether the two crystals would react, or whether this interface could be grown. Other faces, endings or oxygen contents can give very different values."], "caution": "Some of these results are doubtful; see the notes after them.", "substrate": {"formula": "InGaO3", "space_group": "P6_3/mmc", "lattice_lengths_A": [3.322, 3.322, 12.027], "face": "(0001)", "cells_in_the_ending": 2, "outer_planes_before_relaxing": "GaO, O₂ at 2.0 Å", "hse06_gap_eV": 3.3, "spin_orbit_coupling_included": true, "bare_ionisation_energy_eV": 8.01, "bare_electron_affinity_eV": 4.71}, "film": {"formula": "Au", "space_group": "Fm-3m", "lattice_lengths_A": [4.112, 4.112, 4.112], "face": "(111)", "cells_in_the_ending": 1, "outer_planes_before_relaxing": "Au, Au at 2.4 Å", "bare_work_function_eV": 5.2}, "fit": "8 cells of Au(111) on 6 of InGaO₃(0001), with [10-1] along [01-10], in 57.3 Å² and 130 atoms; the film is strained by −1.1% and −1.1% in the plane and +1.5% along its normal", "values": {"electron_barrier_eV": -0.09, "hole_barrier_eV": 3.39, "work_of_separation_J_per_m2": 0.62, "shortest_distance_across_A": 2.29, "interface_dipole_eV": 0.57}, "standard_errors": {"electron_barrier_eV": 0.2, "hole_barrier_eV": 0.2}, "definitions": {"electron_barrier_eV": "The substrate's conduction edge less the Fermi level.", "hole_barrier_eV": "The Fermi level less the substrate's valence edge.", "work_of_separation_J_per_m2": "The energy to part the interface into two relaxed slabs, with the film still strained.", "shortest_distance_across_A": "The shortest distance between an atom of the substrate and one of the film.", "interface_dipole_eV": "How far joining raises the film's levels against the substrate's, from where a common vacuum level puts them.", "standard_errors": "Rough allowances for tied endings, a field in a slab or charge in r²SCAN's bands. They aren't statistical, and leave out the method's own error."}, "search": ["the learned potential PET-MAD, with D3's dispersion, relaxed 32 placings, and has a work of separation of 0.62 J/m² for this one", "InGaO₃(0001) is made neutral by a partly filled outer plane, and ends, before relaxing and in 2 cells of its face, in GaO, O₂ at 2.0 Å"], "other_endings": [], "bonding": "shortest distance across 2.29 Å (Au–O, the film's atom first); contacts within 1.17 times their covalent radii and 0.7 Å of both atoms' shortest: Au–O 1.7 per nm² at 2.29 Å, Au–Ga 1.7 per nm² at 2.56 Å", "structure": {"cell_A": [[-4.982, -2.877, 0.0], [4.982, -8.63, 0.0], [0.0, 0.0, 44.8]], "symbols": "Ga O O O In In O O Ga O Ga O O O In In O O Ga O Ga O O O In In O O O Ga Ga O O O In In O O Ga O Ga O O O In In O O Ga O Ga O O O In In O O O Ga Ga O O O In In O O Ga O Ga O O O In In O O Ga O Ga O O O In In O O O Ga Au Au Au Au Au Au Au Au Au Au Au Au Au Au Au Au Au Au Au Au Au Au Au Au Au Au Au Au Au Au Au Au Au Au Au Au Au Au Au Au", "substrate_atoms": 90, "positions_from_the_learned_potential_A": [[0.37, -7.46, 7.69], [-0.4, -5.99, 6.99], [1.62, -4.82, 9.55], [0.04, -7.65, 9.47], [3.28, -5.78, 10.51], [0.03, -5.73, 10.66], [-0.01, -3.84, 11.67], [-1.65, -6.7, 11.6], [-0.0, -3.84, 13.59], [-1.66, -8.63, 13.59], [-1.66, -6.71, 13.59], [-0.0, -5.75, 13.59], [-0.0, -3.84, 15.54], [-1.66, -6.71, 15.54], [-1.66, -8.63, 16.6], [-0.0, -5.75, 16.6], [1.66, -4.79, 17.65], [-0.0, -7.67, 17.65], [1.66, -4.79, 19.6], [-1.66, -8.63, 19.6], [-0.0, -7.67, 19.6], [-0.0, -5.75, 19.6], [1.62, -4.81, 21.5], [0.09, -7.64, 21.61], [-1.65, -8.63, 22.35], [-0.04, -5.73, 22.68], [-0.02, -3.81, 23.62], [-1.71, -6.89, 23.65], [3.29, -6.28, 25.97], [2.36, -4.96, 25.03], [-1.29, -4.58, 7.69], [-2.06, -3.11, 6.99], [-0.04, -1.94, 9.55], [-1.62, -4.77, 9.47], [1.62, -2.9, 10.51], [-1.63, -2.86, 10.66], [3.31, -9.59, 11.67], [-3.31, -3.83, 11.6], [-1.66, -0.96, 13.59], [1.66, -2.88, 13.59], [-3.32, -3.84, 13.59], [-1.66, -2.88, 13.59], [-1.66, -0.96, 15.54], [-3.32, -3.84, 15.54], [1.66, -2.88, 16.6], [-1.66, -2.88, 16.6], [-0.0, -1.92, 17.65], [-1.66, -4.79, 17.65], [-0.0, -1.92, 19.6], [1.66, -2.88, 19.6], [-1.66, -4.79, 19.6], [-1.66, -2.88, 19.6], [-0.05, -1.89, 21.58], [-1.71, -4.84, 21.58], [1.62, -2.93, 22.56], [-1.66, -2.95, 22.67], [3.35, -9.07, 23.91], [-3.31, -3.98, 23.81], [1.7, -3.45, 25.89], [-3.57, -4.46, 25.63], [-2.95, -1.71, 7.69], [1.26, -8.86, 6.99], [3.28, -7.69, 9.55], [1.7, -10.52, 9.47], [4.94, -8.65, 10.51], [1.69, -8.61, 10.66], [1.65, -6.72, 11.67], [0.01, -9.58, 11.6], [1.66, -6.71, 13.59], [0.0, 0.0, 13.59], [-0.0, -9.59, 13.59], [1.66, -8.63, 13.59], [1.66, -6.71, 15.54], [-0.0, -9.59, 15.54], [0.0, 0.0, 16.6], [1.66, -8.63, 16.6], [3.32, -7.67, 17.65], [1.66, -10.55, 17.65], [3.32, -7.67, 19.6], [0.0, 0.0, 19.6], [1.66, -10.55, 19.6], [1.66, -8.63, 19.6], [3.28, -7.7, 21.53], [-3.23, -1.9, 21.68], [-4.96, -2.88, 22.48], [1.65, -8.57, 22.77], [1.7, -6.37, 23.77], [-0.05, -9.65, 23.65], [-4.81, -3.08, 26.01], [4.04, -7.7, 25.07], [1.61, -5.36, 37.81], [2.44, -6.8, 35.34], [0.77, -6.79, 32.93], [1.6, -5.35, 30.52], [2.41, -6.82, 28.12], [-3.38, -5.36, 37.81], [-2.55, -6.8, 35.34], [0.77, -3.92, 32.93], [-3.38, -5.34, 30.52], [-2.54, -6.78, 28.13], [-0.88, -6.8, 37.81], [-0.06, -8.24, 35.34], [-1.72, -8.23, 32.93], [-0.91, -6.8, 30.51], [-0.04, -8.23, 28.09], [-0.88, -3.92, 37.81], [-0.06, -5.36, 35.34], [-1.72, -5.35, 32.93], [-0.91, -3.92, 30.52], [-0.05, -5.38, 28.08], [-0.88, -1.04, 37.81], [-0.06, -2.48, 35.34], [-1.72, -2.48, 32.93], [-0.89, -1.05, 30.55], [-0.09, -2.52, 28.14], [-0.88, -9.67, 37.81], [-0.06, -11.11, 35.34], [3.26, -8.23, 32.93], [-0.87, -9.68, 30.51], [-0.03, -11.13, 28.2], [-3.38, -2.48, 37.81], [-2.55, -3.92, 35.34], [-4.21, -3.92, 32.93], [-3.36, -2.49, 30.54], [-2.48, -3.92, 27.9], [1.61, -8.24, 37.81], [2.44, -9.67, 35.34], [0.77, -9.67, 32.93], [1.61, -8.21, 30.5], [2.43, -9.69, 28.1]], "relaxed_positions_A": [[0.37, -7.46, 7.69], [-0.4, -5.99, 6.99], [1.62, -4.82, 9.55], [0.04, -7.65, 9.47], [3.28, -5.78, 10.51], [0.03, -5.73, 10.66], [-0.01, -3.84, 11.67], [-1.65, -6.7, 11.6], [0.0, -3.84, 13.59], [-1.66, -8.63, 13.59], [-1.66, -6.71, 13.59], [0.0, -5.75, 13.59], [0.0, -3.84, 15.54], [-1.66, -6.71, 15.54], [-1.66, -8.63, 16.6], [0.0, -5.75, 16.6], [1.66, -4.79, 17.65], [0.0, -7.67, 17.65], [1.66, -4.79, 19.6], [-1.66, -8.63, 19.6], [0.0, -7.67, 19.6], [0.0, -5.75, 19.6], [1.62, -4.8, 21.5], [0.08, -7.65, 21.59], [-1.65, -8.64, 22.36], [-0.06, -5.73, 22.68], [-0.04, -3.82, 23.62], [-1.71, -6.9, 23.64], [3.28, -6.3, 25.94], [2.35, -4.97, 25.04], [-1.29, -4.58, 7.69], [-2.06, -3.11, 6.99], [-0.04, -1.94, 9.55], [-1.62, -4.77, 9.47], [1.62, -2.9, 10.51], [-1.63, -2.86, 10.66], [3.31, -9.59, 11.67], [-3.31, -3.83, 11.6], [-1.66, -0.96, 13.59], [1.66, -2.88, 13.59], [-3.32, -3.84, 13.59], [-1.66, -2.88, 13.59], [-1.66, -0.96, 15.54], [-3.32, -3.84, 15.54], [1.66, -2.88, 16.6], [-1.66, -2.88, 16.6], [0.0, -1.92, 17.65], [-1.66, -4.79, 17.65], [0.0, -1.92, 19.6], [1.66, -2.88, 19.6], [-1.66, -4.79, 19.6], [-1.66, -2.88, 19.6], [-0.05, -1.9, 21.57], [-1.72, -4.83, 21.57], [1.62, -2.93, 22.6], [-1.67, -2.93, 22.7], [3.35, -9.1, 23.89], [-3.31, -3.96, 23.8], [1.7, -3.45, 25.85], [-3.53, -4.44, 25.67], [-2.95, -1.71, 7.69], [1.26, -8.86, 6.99], [3.28, -7.69, 9.55], [1.7, -10.52, 9.47], [4.94, -8.65, 10.51], [1.69, -8.61, 10.66], [1.65, -6.72, 11.67], [0.01, -9.58, 11.6], [1.66, -6.71, 13.59], [0.0, 0.0, 13.59], [0.0, -9.59, 13.59], [1.66, -8.63, 13.59], [1.66, -6.71, 15.54], [0.0, -9.59, 15.54], [0.0, 0.0, 16.6], [1.66, -8.63, 16.6], [3.32, -7.67, 17.65], [1.66, -10.55, 17.65], [3.32, -7.67, 19.6], [0.0, 0.0, 19.6], [1.66, -10.55, 19.6], [1.66, -8.63, 19.6], [3.28, -7.7, 21.52], [-3.24, -1.89, 21.65], [-4.95, -2.89, 22.5], [1.64, -8.56, 22.78], [1.69, -6.39, 23.75], [-0.06, -9.65, 23.64], [-4.79, -3.07, 25.99], [4.05, -7.72, 25.08], [1.62, -5.35, 37.75], [2.45, -6.79, 35.28], [0.78, -6.79, 32.87], [1.6, -5.34, 30.49], [2.42, -6.82, 28.13], [-3.37, -5.35, 37.75], [-2.54, -6.79, 35.28], [0.78, -3.91, 32.87], [-3.38, -5.33, 30.5], [-2.52, -6.79, 28.15], [-0.87, -6.79, 37.75], [-0.05, -8.23, 35.28], [-1.71, -8.23, 32.87], [-0.89, -6.79, 30.49], [-0.02, -8.22, 28.09], [-0.87, -3.92, 37.75], [-0.05, -5.36, 35.28], [-1.71, -5.35, 32.87], [-0.89, -3.92, 30.48], [-0.03, -5.38, 28.06], [-0.87, -1.04, 37.75], [-0.05, -2.48, 35.28], [-1.71, -2.47, 32.87], [-0.88, -1.04, 30.51], [-0.05, -2.51, 28.14], [-0.87, -9.67, 37.75], [-0.05, -11.11, 35.28], [3.27, -8.23, 32.87], [-0.86, -9.67, 30.48], [-0.02, -11.12, 28.2], [-3.37, -2.48, 37.75], [-2.54, -3.92, 35.28], [-4.2, -3.91, 32.87], [-3.35, -2.48, 30.5], [-2.46, -3.93, 27.94], [1.62, -8.23, 37.75], [2.45, -9.67, 35.28], [0.78, -9.67, 32.87], [1.62, -8.22, 30.49], [2.45, -9.69, 28.09]], "largest_force_eV_per_A": 0.014}, "notes_on_the_results": {"known_limit": "Against measurements of liquid metals on crystals with a gap, this method's works of separation did worse than predicting no change. They are those of ideal, clean faces, and can be many times the measured ones, above all on diamond, SiC and nitrides. ", "warnings": ["The Fermi level has reached r²SCAN's own conduction band, whose carriers hold it back, so the barriers are less sure. The edges are read just behind the relaxed atoms.", "A negative barrier's size isn't reliable, since the edges were corrected after the charge had settled, and the k-mesh misses the band's extremum. It means that there is little or no barrier, and that the other is about the gap.", "The interface has rearranged, moving an atom of Ga in InGaO₃ by 1.6 Å. The work includes that, and another search could end elsewhere."]}, "run_times": ["structure search with the learned potential PET-MAD and D3 (130 atoms): 388 s on 16 vCPUs (AMD EPYC).", "r²SCAN+rVV10 potentials and edges of a bulk crystal in our DFT code (10 atoms): 6 s on 16 vCPUs (AMD EPYC).", "HSE06 band edges of a bulk crystal in our DFT code (10 atoms): 8 s on 16 vCPUs (AMD EPYC).", "r²SCAN+rVV10 relaxation of a slab in our DFT code, 3 runs (40 to 130 atoms): 46 to 345 s each on 16 vCPUs (AMD EPYC, Intel Xeon).", "r²SCAN+rVV10 single point of a slab in our DFT code, 3 runs (40 to 130 atoms): 31 to 389 s each on 16 vCPUs (AMD EPYC, Intel Xeon)."]}